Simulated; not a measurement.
{"formula": "Ba2NiH6", "space_group": "Cmce", "property": "effective masses", "method": {"name": "r²SCAN without spin–orbit coupling or phonons, as the bare bands' conductivity masses, averaged over each edge's carriers at 300 K", "program": "The DFT code and BoltzTraP2 26.3.1", "known_error": "We have no test on the edges of a gap that may lie between d levels, whose masses depend strongly on the functional."}, "notes": ["A carrier's mass is the harmonic mean over directions.", "The distance to the next band is the least at one k-point, among the states within 0.1 eV of the edge.", "Values are capped at 50 mₑ. A heavier mass is only rough, and the interpolation's noise can make it far too light.", "Coordinates of k are in the reciprocal axes of the conventional cell.", "The remaining notes are on the crystal's structure and ground state.", "The gap in r²SCAN is typically 20 to 30% too narrow, by our tests."], "caution": "Some of these results are doubtful; see the notes after them.", "structure": {"cell": {"a": 14.641, "b": 5.801, "c": 5.801}, "sites": [["Ba", "8d", 0.3606, 0, 0], ["Ni", "4a", 0, 0, 0], ["H", "8d", 0.1045, 0, 0], ["H", "8e", 0.25, 0.2501, 0.25], ["H", "8f", 0, 0.189, 0.189]], "relaxed_in": "r²SCAN", "starting_structure": "a guess, made by putting other elements into another crystal's structure, and relaxing or resizing it with learned potentials"}, "values": {"electron_mass_mₑ": 0.66, "electron_masses_by_direction_mₑ": {"along c": 0.48, "along b": 0.67, "along a": 1.1}, "electron_density_of_states_mass_mₑ": 1.5, "effective_density_of_conduction_states_at_300_K_per_cm3": 4.5e+19, "conduction_bottom_at": "near k = (1, 0, 0.43)", "distance_to_the_next_conduction_band_eV": 0.0, "hole_mass_mₑ": 1.5, "hole_masses_by_direction_mₑ": {"along c": 0.98, "along b": 0.98, "along a": "over 50"}, "hole_density_of_states_mass_mₑ": 16, "effective_density_of_valence_states_at_300_K_per_cm3": 1.6e+21, "valence_top_at": "near k = (0.01, 0.57, 0)", "distance_to_the_next_valence_band_eV": 0.0}, "ground_state": {"method": "r²SCAN", "program": "dft", "energy_above_hull_meV_per_atom": 0, "magnetic_order": "none"}, "notes_on_the_results": {"notes": ["The valence band comes within 0.02 eV of its top at a point near k = (1, 0, 0.43) too.", "Holes, whose edge lies at a point near k = (0.01, 0.57, 0): 0.98 mₑ along c, 0.98 along b and over 210 along a, with a harmonic mean of 1.47. Their band comes within 0.02 eV of that edge at a point near k = (1, 0, 0.43), where the gap counts as direct. Their density-of-states mass, with all bands and valleys, is 16.0 mₑ. At the edge's own wavevector, the next band lies 0.11 eV lower. Among the states within 0.1 eV of the edge, that vertical distance falls to zero.", "The gap of these bands, 1.30 eV, is well under HSE06's with spin–orbit coupling, 2.68, but HSE06 can overstate the gaps of such compounds, so either may be the nearer."]}, "run_times": {"this_property": ["r²SCAN single point with band energies, 2 runs (18 atoms, 36 k-points): 13 s (bands at 2 k-points) and 20 s (bands at 42 k-points) on 4 vCPUs (Intel Xeon).", "r²SCAN single point with band energies, 5 runs (18 atoms, 36 k-points): from 11 s (bands at 250 k-points) to 17 s (bands at 320 k-points) on 16 vCPUs (Intel Xeon), summing to 68 s.", "BoltzTraP2, band interpolation and Boltzmann transport (18 atoms, 4 bands, 760 irreducible k-points): 17 s on 4 vCPUs (AMD EPYC).", "Together these used 21 vCPU-minutes."]}}